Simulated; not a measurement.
{"material": "C2/m As₂Te₃(201) on I-42m Cu₂HgSiTe₄(001)", "family": "junctions of semiconductors and insulators", "design": {"substrate": "Cu2HgSiTe4", "film": "As2Te3", "fit": 1}, "method": "One abrupt interface between two stoichiometric slabs in vacuum, at 0 K, with the film strained to the substrate. Indices are on the axes of each space group's standard setting. Each crystal was relaxed beforehand in r²SCAN+rVV10 in VASP. The learned potential PET-MAD ranked its faces and endings, and with D3 chose the arrangement, and but for magnetic metals and some other magnets set the film's thinning and inner displacements and each slab's far face, which DFT holds as they are. r²SCAN+rVV10 in our DFT code (PAW, 480 eV, dipole correction) relaxed up to 6 Å on each side of the interface, and the same atoms of each slab alone, for up to three pairs of endings. The values are those of the pair with the highest work of separation less the cost of its two cuts, which is the potential's less what the bare slabs gain in DFT. Band edges are those of the unstrained bulk crystals in HSE06, plus any spin–orbit shift from r²SCAN in VASP, lined up by the atoms' potentials in each slab's middle, and followed to the interface along any field there.", "check_against_measurements": {"summary": "The valence offsets were compared with published measurements on 103 pairs, whatever face was measured, and the conduction offsets on 40, many of them derived from measured gaps. They were 0.91 and 0.93 eV off (root mean square). Half of the valence offsets were within 0.38 eV, but 19 missed by over 1 eV, and the worst by 3.9 eV. Sorted afterwards, those with a face that is said to be made neutral by a partly filled plane, or with a warning of a field, did no better than predicting no change, and those with a gap of over 6 eV were about 1.2 eV off. The work and the dipole are unchecked. About a fifth of the library was added after this comparison: most of its magnets, ordered alloys and semimetals, every crystal of over 24 atoms, and those with Pr, Nd or a noble gas.", "properties": {"valence offset": {"bar": "missed, with a mean error in a change of 0.92 eV, against a bar of 0.35 and 1.76 for predicting no change", "least_change_taken_as_resolved": "0.95 eV"}, "conduction offset": {"bar": "missed, with a mean error in a change of 0.70 eV, against a bar of 0.35 and 1.42 for predicting no change", "least_change_taken_as_resolved": "0.95 eV"}}}, "warnings": ["Spin–orbit coupling may close or invert Cu₂HgSiTe₄'s gap, which these edges don't allow for, so they may be out by a few tenths of an eV.", "Spin–orbit coupling may close or invert As₂Te₃'s gap, which these edges don't allow for, so they may be out by a few tenths of an eV.", "Nothing tests how far the two crystals would react in time, or whether this interface could be grown. Other faces, endings or oxygen contents can give very different values."], "caution": "Some of these results are doubtful; see the notes after them.", "substrate": {"formula": "Cu2HgSiTe4", "space_group": "I-42m", "lattice_lengths_A": [6.121, 6.121, 11.793], "face": "(001)", "cells_in_the_ending": 1, "outer_planes_before_relaxing": "Cu, Te₂ at 1.4 Å, HgSi at 2.9 Å (the cut goes through a plane of Cu₂, and leaves it partly filled, with Cu)", "on_the_relaxed_bare_face": "each element's outermost atom lies at a depth of 0.0 Å for Cu, 0.0 Å for Te, 1.6 Å for Hg and 1.7 Å for Si", "hse06_gap_eV": 0.69, "r2scan_rvv10_gap_without_spin_orbit_coupling_eV": 0.3, "spin_orbit_coupling_included": true, "bare_ionisation_energy_eV": 4.79, "bare_electron_affinity_eV": 4.1}, "film": {"formula": "As2Te3", "space_group": "C2/m", "lattice_lengths_A": [14.653, 4.022, 10.022], "face": "(201)", "cells_in_the_ending": 1, "outer_planes_before_relaxing": "Te, Te at 0.6 Å, AsTe at 1.3 Å, As at 1.9 Å", "on_the_relaxed_bare_face": "each element's outermost atom lies at a depth of 0.0 Å for Te and 1.5 Å for As", "note": "The lattice lengths are the unstrained crystal's, and the bare levels the strained film's.", "hse06_gap_eV": 0.67, "r2scan_rvv10_gap_without_spin_orbit_coupling_eV": 0.57, "spin_orbit_coupling_included": true, "bare_ionisation_energy_eV": 5.01, "bare_electron_affinity_eV": 4.34}, "fit": "3 cells of As₂Te₃(201) on 4 of Cu₂HgSiTe₄(001), with [010] along [100], in 149.9 Å² and 248 atoms; the film is strained by +1.5% and −5.0% in the plane and +0.8% along its normal", "values": {"valence_offset_eV": -0.45, "conduction_offset_eV": -0.48, "work_of_separation_J_per_m2": 0.29, "shortest_distance_across_A": 2.6, "interface_dipole_eV": -0.24, "alignment": "staggered (type II), with the lower conduction edge in As₂Te₃ and the higher valence edge in Cu₂HgSiTe₄"}, "standard_errors": {"valence_offset_eV": 0.2, "conduction_offset_eV": 0.2, "interface_dipole_eV": 0.2}, "definitions": {"valence_offset_eV": "The film's valence edge less the substrate's.", "conduction_offset_eV": "The film's conduction edge less the substrate's.", "work_of_separation_J_per_m2": "The energy to part the interface into two relaxed slabs, with the film still strained.", "shortest_distance_across_A": "The shortest distance between an atom of the substrate and one of the film.", "interface_dipole_eV": "How far joining raises the film's levels against the substrate's, from where a common vacuum level puts them.", "standard_errors": "Rough allowances for tied endings, a field in a slab, charge in r²SCAN's bands or a semimetal's gap on the k-mesh. They aren't statistical, and leave out the method's own error."}, "search": ["the learned potential PET-MAD, with D3's dispersion, relaxed 32 placings, and has a work of separation of 0.30 J/m² for this one", "Cu₂HgSiTe₄ ends, before relaxing and in one cell of its face, in Cu, Te₂ at 1.4 Å, HgSi at 2.9 Å (the cut goes through a plane of Cu₂, and leaves it partly filled, with Cu)", "As₂Te₃ ends, before relaxing and in one cell of its face, in Te, Te at 0.6 Å, AsTe at 1.3 Å, As at 1.9 Å"], "other_endings": [], "bonding": "shortest distance across 2.60 Å (Te–Cu, the film's atom first); contacts within 1.17 times their covalent radii and 0.7 Å of both atoms' shortest: Te–Cu 2.0 per nm² at 2.60–2.63 Å", "structure": {"cell_A": [[-12.243, 0.0, 0.0], [-6.121, -12.243, 0.0], [0.0, 0.0, 60.48]], "symbols": "Cu Te Te Hg Si Te Te Cu Cu Te Te Hg Si Te Te Cu Cu Te Te Hg Si Te Te Cu Cu Te Te Hg Si Te Te Cu Cu Te Te Hg Si Te Te Cu Cu Te Te Hg Si Te Te Cu Cu Te Te Hg Si Te Te Cu Cu Te Te Hg Si Te Te Cu Cu Te Te Hg Si Te Te Cu Cu Te Te Hg Si Te Te Cu Cu Te Te Hg Si Te Te Cu Cu Te Te Hg Si Te Te Cu Cu Te Te Hg Si Te Te Cu Cu Te Te Hg Si Te Te Cu Cu Te Te Hg Si Te Te Cu Cu Te Te Hg Si Te Te Cu Te Te As Te As As Te As Te Te Te Te As Te As As Te As Te Te Te Te As Te As As Te As Te Te Te Te As Te As As Te As Te Te Te Te As Te As As Te As Te Te Te Te As Te As As Te As Te Te Te Te As Te As As Te As Te Te Te Te As Te As As Te As Te Te Te Te As Te As As Te As Te Te Te Te As Te As As Te As Te Te Te Te As Te As As Te As Te Te Te Te As Te As As Te As Te Te", "substrate_atoms": 128, "positions_from_the_learned_potential_A": [[-9.18, -6.08, 7.66], [-11.05, -1.5, 7.69], [-7.27, -4.59, 7.69], [-9.19, -3.08, 9.18], [-12.24, -6.12, 9.35], [-7.56, -1.41, 10.9], [-10.82, -4.71, 10.91], [-6.12, -3.06, 12.25], [-9.18, -0.0, 12.25], [-7.78, -4.46, 13.6], [-10.58, -1.66, 13.6], [-12.24, -6.12, 15.2], [-9.18, -3.06, 15.2], [-10.58, -4.46, 16.8], [-7.78, -1.66, 16.8], [-9.18, -6.12, 18.15], [-12.24, -3.06, 18.15], [-10.84, -1.4, 19.5], [-7.52, -4.72, 19.5], [-9.18, -3.06, 21.1], [-12.24, -6.12, 21.1], [-7.52, -1.4, 22.7], [-10.84, -4.72, 22.7], [-6.12, -3.06, 24.05], [-9.18, -0.0, 24.05], [-7.72, -4.52, 25.39], [-10.61, -1.66, 25.39], [-12.26, -6.16, 27.19], [-9.17, -3.11, 26.9], [-10.29, -4.65, 28.56], [-7.99, -1.55, 28.48], [-12.09, -3.08, 29.3], [-3.06, -6.08, 7.66], [-4.93, -1.5, 7.69], [-13.4, -4.59, 7.69], [-3.07, -3.08, 9.18], [-6.12, -6.12, 9.35], [-1.43, -1.41, 10.9], [-4.7, -4.71, 10.91], [-12.24, -3.06, 12.25], [-3.06, -0.0, 12.25], [-13.9, -4.46, 13.6], [-4.46, -1.66, 13.6], [-6.12, -6.12, 15.2], [-3.06, -3.06, 15.2], [-4.46, -4.46, 16.8], [-1.66, -1.66, 16.8], [-3.06, -6.12, 18.15], [-6.12, -3.06, 18.15], [-4.72, -1.4, 19.5], [-13.64, -4.72, 19.5], [-3.06, -3.06, 21.1], [-6.12, -6.12, 21.1], [-1.4, -1.4, 22.7], [-4.72, -4.72, 22.7], [-12.24, -3.06, 24.05], [-3.06, -0.0, 24.05], [-13.87, -4.51, 25.43], [-4.47, -1.66, 25.41], [-6.19, -6.19, 27.19], [-3.09, -3.13, 26.98], [-4.4, -4.55, 28.65], [-1.78, -1.68, 28.61], [-6.24, -3.06, 29.41], [-9.18, -12.2, 7.66], [-11.05, -7.62, 7.69], [-7.27, -10.71, 7.69], [-9.19, -9.2, 9.18], [-6.12, -0.0, 9.35], [-7.56, -7.54, 10.9], [-10.82, -10.83, 10.91], [-6.12, -9.18, 12.25], [-9.18, -6.12, 12.25], [-7.78, -10.58, 13.6], [-10.58, -7.78, 13.6], [-6.12, 0.0, 15.2], [-9.18, -9.18, 15.2], [-10.58, -10.58, 16.8], [-7.78, -7.78, 16.8], [-3.06, 0.0, 18.15], [-12.24, -9.18, 18.15], [-10.84, -7.52, 19.5], [-7.52, -10.84, 19.5], [-9.18, -9.18, 21.1], [-6.12, 0.0, 21.1], [-7.52, -7.52, 22.7], [-10.84, -10.84, 22.7], [-6.12, -9.18, 24.05], [-9.18, -6.12, 24.05], [-7.74, -10.6, 25.38], [-10.6, -7.76, 25.41], [-12.26, -12.2, 27.06], [-9.14, -9.16, 26.93], [-10.35, -10.7, 28.54], [-7.91, -7.83, 28.71], [-12.27, -9.22, 28.74], [-15.3, -12.2, 7.66], [-4.93, -7.62, 7.69], [-13.4, -10.71, 7.69], [-15.31, -9.2, 9.18], [-0.0, -0.0, 9.35], [-13.68, -7.54, 10.9], [-16.94, -10.83, 10.91], [-12.24, -9.18, 12.25], [-15.3, -6.12, 12.25], [-13.9, -10.58, 13.6], [-4.46, -7.78, 13.6], [0.0, 0.0, 15.2], [-15.3, -9.18, 15.2], [-16.71, -10.58, 16.8], [-13.9, -7.78, 16.8], [-9.18, 0.0, 18.15], [-6.12, -9.18, 18.15], [-4.72, -7.52, 19.5], [-13.64, -10.84, 19.5], [-15.3, -9.18, 21.1], [0.0, 0.0, 21.1], [-13.64, -7.52, 22.7], [-16.96, -10.84, 22.7], [-12.24, -9.18, 24.05], [-15.3, -6.12, 24.05], [-13.92, -10.55, 25.39], [-4.53, -7.72, 25.39], [-0.02, -0.03, 27.1], [-15.38, -9.13, 26.95], [-16.6, -10.64, 28.55], [-14.16, -7.7, 28.68], [-6.57, -9.83, 29.46], [-3.11, -3.7, 52.82], [-1.08, -0.32, 52.28], [-7.2, -5.9, 51.44], [-9.26, -9.1, 51.49], [-13.33, -2.73, 50.98], [-9.25, -11.94, 50.41], [-9.24, -5.41, 49.72], [-7.21, -8.76, 49.71], [-3.12, -2.07, 49.11], [-7.2, -11.08, 48.48], [-9.25, -8.06, 47.15], [-7.21, -4.8, 46.5], [-9.25, -10.38, 45.92], [-1.09, -1.46, 45.72], [-7.21, -7.22, 45.22], [-13.33, -4.16, 44.65], [-7.21, -9.92, 44.14], [-3.13, -1.0, 43.94], [-9.25, -6.58, 43.38], [-3.13, -3.32, 42.72], [-1.09, -0.21, 41.42], [-9.25, -9.19, 40.77], [-13.33, -2.54, 40.2], [-7.21, -5.85, 40.0], [-9.25, -11.61, 39.49], [-7.21, -8.56, 38.93], [-3.13, -2.07, 38.42], [-9.25, -5.4, 38.21], [-7.21, -10.98, 37.65], [-9.25, -7.72, 36.99], [-7.25, -4.67, 35.63], [-1.09, -1.4, 35.06], [-7.22, -6.98, 34.38], [-9.35, -10.33, 34.39], [-13.36, -3.8, 33.74], [-3.17, -0.78, 33.25], [-9.29, -6.65, 32.6], [-7.2, -9.7, 32.81], [-3.1, -3.22, 31.91], [-7.17, -11.7, 31.19], [-11.28, -3.7, 52.82], [-9.24, -0.32, 52.28], [-3.12, -5.9, 51.44], [-5.18, -9.1, 51.49], [-9.25, -2.73, 50.98], [-17.41, -11.94, 50.41], [-5.16, -5.41, 49.72], [-15.37, -8.76, 49.71], [-11.28, -2.07, 49.11], [-15.36, -11.08, 48.48], [-5.17, -8.06, 47.15], [-3.13, -4.8, 46.5], [-17.41, -10.38, 45.92], [-9.25, -1.46, 45.72], [-15.37, -7.22, 45.22], [-9.25, -4.16, 44.65], [-15.37, -9.92, 44.14], [-11.29, -1.0, 43.94], [-5.17, -6.58, 43.38], [-11.29, -3.32, 42.72], [-9.25, -0.21, 41.42], [-5.17, -9.19, 40.77], [-9.25, -2.54, 40.2], [-3.13, -5.85, 40.0], [-17.41, -11.61, 39.49], [-15.37, -8.56, 38.93], [-11.29, -2.07, 38.42], [-5.17, -5.4, 38.21], [-15.37, -10.98, 37.65], [-5.17, -7.72, 36.99], [-3.11, -4.73, 35.69], [-9.37, -1.47, 35.08], [-15.34, -7.01, 34.4], [-17.37, -10.3, 34.47], [-9.32, -3.87, 33.79], [-11.29, -0.72, 33.2], [-5.15, -6.65, 32.61], [-15.37, -9.86, 32.7], [-11.38, -3.13, 31.87], [-15.29, -12.13, 31.41], [-7.19, -3.7, 52.82], [-5.16, -0.32, 52.28], [-11.28, -5.9, 51.44], [-13.34, -9.1, 51.49], [-5.17, -2.73, 50.98], [-13.33, -11.94, 50.41], [-13.32, -5.41, 49.72], [-11.29, -8.76, 49.71], [-7.2, -2.07, 49.11], [-11.28, -11.08, 48.48], [-13.33, -8.06, 47.15], [-11.29, -4.8, 46.5], [-13.33, -10.38, 45.92], [-5.17, -1.46, 45.72], [-11.29, -7.22, 45.22], [-5.17, -4.16, 44.65], [-11.29, -9.92, 44.14], [-7.21, -1.0, 43.94], [-13.33, -6.58, 43.38], [-7.21, -3.32, 42.72], [-5.17, -0.21, 41.42], [-13.33, -9.19, 40.77], [-5.17, -2.54, 40.2], [-11.29, -5.85, 40.0], [-13.33, -11.61, 39.49], [-11.29, -8.56, 38.93], [-7.21, -2.07, 38.42], [-13.33, -5.4, 38.21], [-11.29, -10.98, 37.65], [-13.33, -7.72, 36.99], [-11.26, -4.72, 35.64], [-5.06, -1.49, 35.07], [-11.3, -7.04, 34.38], [-13.29, -10.36, 34.35], [-5.13, -3.88, 33.71], [-7.24, -0.84, 33.18], [-13.33, -6.62, 32.61], [-11.32, -9.93, 32.58], [-7.14, -3.29, 31.87], [-5.26, -0.03, 31.38]], "relaxed_positions_A": [[-9.18, -6.08, 7.66], [-11.05, -1.5, 7.69], [-7.27, -4.59, 7.69], [-9.19, -3.08, 9.18], [-12.24, -6.12, 9.35], [-7.56, -1.41, 10.9], [-10.82, -4.71, 10.91], [-6.12, -3.06, 12.25], [-9.18, 0.0, 12.25], [-7.78, -4.46, 13.6], [-10.58, -1.66, 13.6], [-12.24, -6.12, 15.2], [-9.18, -3.06, 15.2], [-10.58, -4.46, 16.8], [-7.78, -1.66, 16.8], [-9.18, -6.12, 18.15], [-12.24, -3.06, 18.15], [-10.84, -1.4, 19.5], [-7.52, -4.72, 19.5], [-9.18, -3.06, 21.1], [-12.24, -6.12, 21.1], [-7.52, -1.4, 22.7], [-10.84, -4.72, 22.7], [-6.12, -3.06, 24.05], [-9.18, 0.0, 24.05], [-7.72, -4.51, 25.38], [-10.61, -1.66, 25.38], [-12.28, -6.17, 27.11], [-9.18, -3.1, 26.9], [-10.33, -4.65, 28.54], [-7.95, -1.54, 28.47], [-12.09, -3.09, 29.34], [-3.06, -6.08, 7.66], [-4.93, -1.5, 7.69], [-13.4, -4.59, 7.69], [-3.07, -3.08, 9.18], [-6.12, -6.12, 9.35], [-1.43, -1.41, 10.9], [-4.7, -4.71, 10.91], [-12.24, -3.06, 12.25], [-3.06, 0.0, 12.25], [-13.9, -4.46, 13.6], [-4.46, -1.66, 13.6], [-6.12, -6.12, 15.2], [-3.06, -3.06, 15.2], [-4.46, -4.46, 16.8], [-1.66, -1.66, 16.8], [-3.06, -6.12, 18.15], [-6.12, -3.06, 18.15], [-4.72, -1.4, 19.5], [-13.64, -4.72, 19.5], [-3.06, -3.06, 21.1], [-6.12, -6.12, 21.1], [-1.4, -1.4, 22.7], [-4.72, -4.72, 22.7], [-12.24, -3.06, 24.05], [-3.06, 0.0, 24.05], [-13.88, -4.5, 25.42], [-4.47, -1.66, 25.41], [-6.2, -6.19, 27.16], [-3.09, -3.12, 26.99], [-4.4, -4.56, 28.65], [-1.75, -1.68, 28.62], [-6.27, -3.1, 29.41], [-9.18, -12.2, 7.66], [-11.05, -7.62, 7.69], [-7.27, -10.71, 7.69], [-9.19, -9.2, 9.18], [-6.12, -0.0, 9.35], [-7.56, -7.54, 10.9], [-10.82, -10.83, 10.91], [-6.12, -9.18, 12.25], [-9.18, -6.12, 12.25], [-7.78, -10.58, 13.6], [-10.58, -7.78, 13.6], [-6.12, 0.0, 15.2], [-9.18, -9.18, 15.2], [-10.58, -10.58, 16.8], [-7.78, -7.78, 16.8], [-3.06, 0.0, 18.15], [-12.24, -9.18, 18.15], [-10.84, -7.52, 19.5], [-7.52, -10.84, 19.5], [-9.18, -9.18, 21.1], [-6.12, 0.0, 21.1], [-7.52, -7.52, 22.7], [-10.84, -10.84, 22.7], [-6.12, -9.18, 24.05], [-9.18, -6.12, 24.05], [-7.75, -10.59, 25.37], [-10.59, -7.76, 25.4], [-12.23, -12.19, 27.0], [-9.13, -9.15, 26.94], [-10.35, -10.69, 28.54], [-7.88, -7.82, 28.73], [-12.26, -9.22, 28.78], [-15.3, -12.2, 7.66], [-4.93, -7.62, 7.69], [-13.4, -10.71, 7.69], [-15.31, -9.2, 9.18], [-0.0, -0.0, 9.35], [-13.68, -7.54, 10.9], [-16.94, -10.83, 10.91], [-12.24, -9.18, 12.25], [-15.3, -6.12, 12.25], [-13.9, -10.58, 13.6], [-4.46, -7.78, 13.6], [0.0, 0.0, 15.2], [-15.3, -9.18, 15.2], [-16.71, -10.58, 16.8], [-13.9, -7.78, 16.8], [-9.18, 0.0, 18.15], [-6.12, -9.18, 18.15], [-4.72, -7.52, 19.5], [-13.64, -10.84, 19.5], [-15.3, -9.18, 21.1], [0.0, 0.0, 21.1], [-13.64, -7.52, 22.7], [-16.96, -10.84, 22.7], [-12.24, -9.18, 24.05], [-15.3, -6.12, 24.05], [-13.92, -10.54, 25.38], [-4.53, -7.72, 25.39], [-0.04, -0.04, 27.04], [-15.37, -9.13, 26.94], [-16.61, -10.65, 28.52], [-14.14, -7.7, 28.69], [-6.54, -9.82, 29.43], [-3.11, -3.71, 52.87], [-1.08, -0.32, 52.32], [-7.19, -5.9, 51.48], [-9.25, -9.11, 51.53], [-13.33, -2.74, 51.02], [-9.25, -11.94, 50.46], [-9.24, -5.42, 49.77], [-7.2, -8.77, 49.75], [-3.12, -2.08, 49.15], [-7.19, -11.09, 48.53], [-9.24, -8.06, 47.19], [-7.2, -4.81, 46.54], [-9.24, -10.39, 45.97], [-1.08, -1.46, 45.77], [-7.21, -7.22, 45.26], [-13.33, -4.17, 44.7], [-7.2, -9.93, 44.19], [-3.12, -1.01, 43.98], [-9.25, -6.59, 43.42], [-3.12, -3.33, 42.76], [-1.08, -0.22, 41.47], [-9.24, -9.2, 40.81], [-13.33, -2.54, 40.24], [-7.2, -5.86, 40.04], [-9.25, -11.62, 39.54], [-7.21, -8.57, 38.97], [-3.12, -2.08, 38.46], [-9.24, -5.4, 38.26], [-7.21, -10.98, 37.7], [-9.24, -7.73, 37.04], [-7.23, -4.62, 35.65], [-1.1, -1.38, 35.02], [-7.22, -6.98, 34.46], [-9.36, -10.39, 34.44], [-13.38, -3.81, 33.73], [-3.19, -0.79, 33.22], [-9.28, -6.61, 32.7], [-7.21, -9.69, 32.89], [-3.11, -3.22, 31.92], [-7.19, -11.62, 31.21], [-11.27, -3.71, 52.87], [-9.24, -0.32, 52.32], [-3.11, -5.9, 51.48], [-5.17, -9.11, 51.53], [-9.24, -2.74, 51.02], [-17.41, -11.94, 50.46], [-5.16, -5.42, 49.77], [-15.36, -8.77, 49.75], [-11.28, -2.08, 49.15], [-15.36, -11.09, 48.53], [-5.16, -8.06, 47.19], [-3.12, -4.81, 46.54], [-17.41, -10.39, 45.97], [-9.24, -1.46, 45.77], [-15.37, -7.22, 45.26], [-9.25, -4.17, 44.7], [-15.37, -9.93, 44.19], [-11.29, -1.01, 43.98], [-5.17, -6.59, 43.42], [-11.28, -3.33, 42.76], [-9.24, -0.22, 41.47], [-5.16, -9.2, 40.81], [-9.24, -2.54, 40.24], [-3.12, -5.86, 40.04], [-17.41, -11.62, 39.54], [-15.37, -8.57, 38.97], [-11.28, -2.08, 38.46], [-5.16, -5.4, 38.26], [-15.37, -10.98, 37.7], [-5.16, -7.73, 37.04], [-3.12, -4.7, 35.73], [-9.38, -1.42, 35.07], [-15.34, -7.02, 34.51], [-17.38, -10.4, 34.54], [-9.31, -3.88, 33.86], [-11.3, -0.73, 33.18], [-5.15, -6.62, 32.7], [-15.37, -9.9, 32.77], [-11.38, -3.16, 31.88], [-15.3, -12.11, 31.39], [-7.19, -3.71, 52.87], [-5.16, -0.32, 52.32], [-11.28, -5.9, 51.48], [-13.33, -9.11, 51.53], [-5.16, -2.74, 51.02], [-13.33, -11.94, 50.46], [-13.32, -5.42, 49.77], [-11.28, -8.77, 49.75], [-7.2, -2.08, 49.15], [-11.28, -11.09, 48.53], [-13.32, -8.06, 47.19], [-11.28, -4.81, 46.54], [-13.33, -10.39, 45.97], [-5.16, -1.46, 45.77], [-11.29, -7.22, 45.26], [-5.17, -4.17, 44.7], [-11.28, -9.93, 44.19], [-7.2, -1.01, 43.98], [-13.33, -6.59, 43.42], [-7.2, -3.33, 42.76], [-5.16, -0.22, 41.47], [-13.33, -9.2, 40.81], [-5.16, -2.54, 40.24], [-11.28, -5.86, 40.04], [-13.33, -11.62, 39.54], [-11.29, -8.57, 38.97], [-7.2, -2.08, 38.46], [-13.33, -5.4, 38.26], [-11.29, -10.98, 37.7], [-13.33, -7.73, 37.04], [-11.27, -4.68, 35.67], [-5.07, -1.45, 35.06], [-11.3, -7.03, 34.48], [-13.29, -10.47, 34.4], [-5.13, -3.88, 33.72], [-7.25, -0.86, 33.12], [-13.33, -6.61, 32.71], [-11.33, -9.96, 32.62], [-7.14, -3.33, 31.85], [-5.27, -0.01, 31.36]], "largest_force_eV_per_A": 0.021}, "notes_on_the_results": {"known_limit": "Our DFT code often warns that a k-mesh, which is shifted off Γ, lacks the crystal's symmetry. For 107 bulk crystals with that warning, the HSE06 gaps were within 0.1 eV of VASP's. Its effect on the slabs is untested. ", "warnings": ["Cu₂HgSiTe₄'s bare levels, and so the dipole, are those of its partly filled plane, and may be far from a real surface's. So may the line-up, where the crystals hardly bond.", "In r²SCAN's narrower gaps the two crystals' bands overlap, so charge that passes between them may make the offsets too small.", "Alone, the slab of Cu₂HgSiTe₄ has rearranged, moving an atom of Cu by 1.3 Å, much as in the joined cell. Its bare levels are that slab's, and the work is measured against it."]}, "run_times": ["structure search with the learned potential PET-MAD and D3 (248 atoms): 450 s on 16 vCPUs (Intel Xeon).", "r²SCAN+rVV10 potentials and edges of a bulk crystal in our DFT code, 2 runs (8 to 10 atoms): 6 to 10 s each on 16 vCPUs (AMD EPYC).", "HSE06 band edges of a bulk crystal in our DFT code, 2 runs (8 to 10 atoms): 19 to 24 s each on 16 vCPUs (AMD EPYC).", "r²SCAN+rVV10 relaxation of a slab in our DFT code, 3 runs (120 to 248 atoms): 335 to 1,839 s each on 16 vCPUs (Intel Xeon).", "r²SCAN+rVV10 single point of a slab in our DFT code, 3 runs (120 to 248 atoms): 119 to 561 s each on 16 vCPUs (Intel Xeon)."]}